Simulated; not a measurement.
{"material": "P4/nmm PrOI(001) on R-3m RbHoS₂(0001)", "family": "junctions of semiconductors and insulators", "design": {"substrate": "RbHoS2", "film": "PrOI", "fit": 1}, "method": "One abrupt interface between two stoichiometric slabs in vacuum, at 0 K, with the film strained to the substrate. Indices are on the axes of each space group's standard setting. Each crystal was relaxed beforehand in r²SCAN+rVV10 in VASP. The learned potential PET-MAD ranked its faces and endings, and with D3 chose the arrangement, and but for magnetic metals and some other magnets set the film's thinning and inner displacements and each slab's far face, which DFT holds as they are. r²SCAN+rVV10 in our DFT code (PAW, 480 eV, dipole correction) relaxed up to 6 Å on each side of the interface, and the same atoms of each slab alone, for up to three pairs of endings. The values are those of the pair with the highest work of separation less the cost of its two cuts, which is the potential's less what the bare slabs gain in DFT. Band edges are those of the unstrained bulk crystals in HSE06, plus any spin–orbit shift from r²SCAN in VASP, lined up by the atoms' potentials in each slab's middle, and followed to the interface along any field there.", "check_against_measurements": {"summary": "The valence offsets were compared with published measurements on 103 pairs, whatever face was measured, and the conduction offsets on 40, many of them derived from measured gaps. They were 0.91 and 0.93 eV off (root mean square). Half of the valence offsets were within 0.38 eV, but 19 missed by over 1 eV, and the worst by 3.9 eV. Sorted afterwards, those with a face that is said to be made neutral by a partly filled plane, or with a warning of a field, did no better than predicting no change, and those with a gap of over 6 eV were about 1.2 eV off. The work and the dipole are unchecked. About a fifth of the library was added after this comparison: most of its magnets, ordered alloys and semimetals, every crystal of over 24 atoms, and those with Pr, Nd or a noble gas.", "properties": {"valence offset": {"bar": "missed, with a mean error in a change of 0.92 eV, against a bar of 0.35 and 1.76 for predicting no change", "least_change_taken_as_resolved": "0.95 eV"}, "conduction offset": {"bar": "missed, with a mean error in a change of 0.70 eV, against a bar of 0.35 and 1.42 for predicting no change", "least_change_taken_as_resolved": "0.95 eV"}}}, "known_limit": "Where our DFT code holds a lanthanide's 4f shell in the core, it uses pslibrary's PAW files with an added f projector. That projector was set by agreement with VASP, so a repeat in VASP isn't wholly independent.", "warnings": ["The 4f electrons of Pr and Ho are held in the core, as for a trivalent atom, by pslibrary's PAW files with an added f projector that was set by agreement with VASP.", "In real PrOI, 4f levels can lie inside this gap, which may then be narrower by over 1 eV, with a higher valence edge, and neither code has them.", "Nothing tests how far the two crystals would react in time, or whether this interface could be grown. Other faces, endings or oxygen contents can give very different values."], "caution": "Some of these results are doubtful; see the notes after them.", "substrate": {"formula": "RbHoS2", "space_group": "R-3m", "lattice_lengths_A": [4.022, 4.022, 22.815], "face": "(0001)", "cells_in_the_ending": 2, "outer_planes_before_relaxing": "Rb, S₂ at 2.3 Å", "on_the_relaxed_bare_face": "each element's outermost atom lies at a depth of 0.0 Å for Rb, 2.0 Å for S and 3.5 Å for Ho", "hse06_gap_eV": 3.16, "r2scan_rvv10_gap_without_spin_orbit_coupling_eV": 2.62, "spin_orbit_coupling_included": true, "bare_ionisation_energy_eV": 2.09, "bare_electron_affinity_eV": -1.06}, "film": {"formula": "PrOI", "space_group": "P4/nmm", "lattice_lengths_A": [4.105, 4.105, 9.232], "face": "(001)", "cells_in_the_ending": 1, "outer_planes_before_relaxing": "I, Pr at 1.9 Å", "on_the_relaxed_bare_face": "each element's outermost atom lies at a depth of 0.0 Å for I, 1.9 Å for Pr and 3.1 Å for O", "note": "The lattice lengths are the unstrained crystal's, and the bare levels the strained film's.", "hse06_gap_eV": 4.32, "r2scan_rvv10_gap_without_spin_orbit_coupling_eV": 4.03, "spin_orbit_coupling_included": true, "bare_ionisation_energy_eV": 6.76, "bare_electron_affinity_eV": 2.44}, "fit": "5 cells of PrOI(001) on 6 of RbHoS₂(0001), with [100] along [11-20], in 84.1 Å² and 132 atoms; the film is strained by +1.8% and −2.0% in the plane and +0.7% along its normal", "values": {"valence_offset_eV": -3.74, "conduction_offset_eV": -2.58, "work_of_separation_J_per_m2": 0.16, "shortest_distance_across_A": 3.7, "interface_dipole_eV": 0.92, "alignment": "staggered (type II), with the lower conduction edge in PrOI and the higher valence edge in RbHoS₂"}, "standard_errors": {"valence_offset_eV": 0.2, "conduction_offset_eV": 0.2, "interface_dipole_eV": 0.2}, "definitions": {"valence_offset_eV": "The film's valence edge less the substrate's.", "conduction_offset_eV": "The film's conduction edge less the substrate's.", "work_of_separation_J_per_m2": "The energy to part the interface into two relaxed slabs, with the film still strained.", "shortest_distance_across_A": "The shortest distance between an atom of the substrate and one of the film.", "interface_dipole_eV": "How far joining raises the film's levels against the substrate's, from where a common vacuum level puts them.", "standard_errors": "Rough allowances for tied endings, a field in a slab, charge in r²SCAN's bands or a semimetal's gap on the k-mesh. They aren't statistical, and leave out the method's own error."}, "search": ["the learned potential PET-MAD, with D3's dispersion, relaxed 32 placings, and has a work of separation of 0.39 J/m² for this one", "RbHoS₂(0001) is made neutral by a partly filled outer plane, and ends, before relaxing and in 2 cells of its face, in Rb, S₂ at 2.3 Å", "PrOI ends, before relaxing and in one cell of its face, in I, Pr at 1.9 Å", "the potential has no spin, and was given Y in place of Ho and La in place of Pr"], "other_endings": [], "bonding": "shortest distance across 3.70 Å (I–Rb, the film's atom first); contacts within 1.17 times their covalent radii and 0.7 Å of both atoms' shortest: I–Rb 7.1 per nm² at 3.70–3.90 Å", "structure": {"cell_A": [[-2.011, 3.484, 0.0], [-18.101, -10.451, 0.0], [0.0, 0.0, 56.0]], "symbols": "Rb S S Ho Ho S S Rb Rb S S Ho Ho S S Rb Rb S S Ho Ho S S Rb Rb S S Ho Ho S S Rb Rb S S Ho Ho S S Rb Rb S S Ho Ho S S Rb Rb S S Ho Ho S S Rb Rb S S Ho Ho S S Rb Rb S S Ho Ho S S Rb I Pr O O Pr I I Pr O O Pr I I Pr O O Pr I I Pr O O Pr I I Pr O O Pr I I Pr O O Pr I I Pr O O Pr I I Pr O O Pr I I Pr O O Pr I I Pr O O Pr I", "substrate_atoms": 72, "positions_from_the_learned_potential_A": [[-4.05, -0.01, 7.56], [-6.03, -1.16, 9.64], [-2.02, -1.16, 9.61], [-2.0, 1.17, 11.08], [-4.04, -2.33, 11.12], [-4.01, 0.01, 12.6], [-0.02, -0.01, 12.6], [-4.02, 2.32, 14.91], [-6.03, -1.16, 14.91], [-6.03, 1.16, 17.25], [-2.01, 1.16, 17.25], [-2.01, 3.48, 18.71], [-4.02, -0.0, 18.71], [-4.02, 2.32, 20.18], [-6.03, -1.16, 20.18], [-2.01, 1.16, 22.51], [-6.03, 1.16, 22.51], [-4.02, 0.0, 24.77], [-18.09, -10.44, 24.81], [-6.05, -1.17, 26.29], [-4.01, 2.33, 26.32], [-2.05, 1.14, 27.79], [-4.05, -2.33, 27.74], [-4.14, -0.07, 29.93], [-10.08, -3.5, 7.56], [-12.07, -4.64, 9.64], [-8.05, -4.65, 9.61], [-8.03, -2.32, 11.08], [-10.08, -5.82, 11.12], [-10.05, -3.47, 12.6], [-6.05, -3.49, 12.6], [-10.06, -1.16, 14.91], [-12.07, -4.64, 14.91], [-12.07, -2.32, 17.25], [-8.04, -2.32, 17.25], [-8.04, -0.0, 18.71], [-10.06, -3.48, 18.71], [-10.06, -1.16, 20.18], [-12.07, -4.64, 20.18], [-8.04, -2.32, 22.51], [-12.07, -2.32, 22.51], [-10.08, -3.49, 24.74], [-6.02, -3.47, 24.73], [-12.09, -4.66, 26.3], [-8.03, -4.64, 26.24], [-8.05, -2.32, 27.67], [-10.05, -5.79, 27.71], [-10.01, -3.45, 29.8], [-16.11, -6.98, 7.56], [-18.1, -8.13, 9.64], [-14.09, -8.13, 9.61], [-14.07, -5.8, 11.08], [-16.11, -9.3, 11.12], [-16.08, -6.96, 12.6], [-12.08, -6.97, 12.6], [-16.09, -4.64, 14.91], [-18.1, -8.13, 14.91], [-18.1, -5.81, 17.25], [-14.08, -5.81, 17.25], [-14.08, -3.48, 18.71], [-16.09, -6.97, 18.71], [-16.09, -4.64, 20.18], [-18.1, -8.13, 20.18], [-14.08, -5.81, 22.51], [-18.1, -5.81, 22.51], [-16.12, -6.98, 24.79], [-12.07, -6.97, 24.76], [-18.13, -8.14, 26.38], [-16.08, -4.64, 26.3], [-14.07, -5.79, 27.74], [-16.07, -9.27, 27.8], [-15.99, -6.9, 29.95], [-15.47, -6.6, 48.44], [-12.65, -7.29, 46.51], [-14.46, -8.34, 45.31], [-13.65, -5.55, 45.28], [-15.46, -6.59, 44.08], [-12.65, -7.29, 42.2], [-15.46, -6.59, 39.01], [-12.64, -7.29, 37.13], [-14.45, -8.33, 35.91], [-13.65, -5.55, 35.87], [-15.46, -6.59, 34.71], [-12.68, -7.32, 32.64], [-11.85, -4.51, 48.44], [-9.03, -5.2, 46.51], [-10.84, -6.25, 45.31], [-10.03, -3.46, 45.28], [-11.84, -4.5, 44.08], [-9.03, -5.2, 42.2], [-11.84, -4.5, 39.01], [-9.02, -5.2, 37.13], [-10.84, -6.25, 35.9], [-10.03, -3.46, 35.87], [-11.86, -4.51, 34.71], [-9.03, -5.21, 32.8], [-8.23, -2.42, 48.44], [-5.41, -3.11, 46.51], [-7.22, -4.16, 45.31], [-6.41, -1.37, 45.28], [-8.22, -2.41, 44.08], [-5.41, -3.11, 42.2], [-8.22, -2.41, 39.01], [-5.4, -3.11, 37.13], [-7.21, -4.15, 35.9], [-6.41, -1.37, 35.87], [-8.2, -2.4, 34.71], [-5.37, -3.09, 32.66], [-4.61, -0.32, 48.44], [-1.79, -1.02, 46.51], [-3.59, -2.06, 45.31], [-2.79, 0.72, 45.28], [-4.6, -0.32, 44.08], [-1.79, -1.02, 42.2], [-4.6, -0.32, 39.01], [-1.78, -1.02, 37.13], [-3.59, -2.06, 35.9], [-2.79, 0.72, 35.86], [-4.6, -0.32, 34.71], [-1.75, -1.0, 32.69], [-19.09, -8.69, 48.44], [-16.27, -9.38, 46.51], [-18.08, -10.43, 45.31], [-17.27, -7.64, 45.28], [-19.08, -8.68, 44.08], [-16.27, -9.38, 42.2], [-19.08, -8.68, 39.01], [-16.26, -9.38, 37.13], [-18.08, -10.42, 35.91], [-17.27, -7.64, 35.87], [-19.08, -8.68, 34.71], [-16.28, -9.39, 32.74]], "relaxed_positions_A": [[-4.05, -0.01, 7.56], [-6.03, -1.16, 9.64], [-2.02, -1.16, 9.61], [-2.0, 1.17, 11.08], [-4.04, -2.33, 11.12], [-4.01, 0.01, 12.6], [-0.02, -0.01, 12.6], [-4.02, 2.32, 14.91], [-6.03, -1.16, 14.91], [-6.03, 1.16, 17.25], [-2.01, 1.16, 17.25], [-2.01, 3.48, 18.71], [-4.02, 0.0, 18.71], [-4.02, 2.32, 20.18], [-6.03, -1.16, 20.18], [-2.01, 1.16, 22.51], [-6.03, 1.16, 22.51], [-4.02, 0.0, 24.85], [-18.08, -10.44, 24.87], [-6.05, -1.17, 26.31], [-4.0, 2.33, 26.32], [-2.03, 1.15, 27.79], [-4.04, -2.33, 27.77], [-4.08, -0.03, 29.82], [-10.08, -3.5, 7.56], [-12.07, -4.64, 9.64], [-8.05, -4.65, 9.61], [-8.03, -2.32, 11.08], [-10.08, -5.82, 11.12], [-10.05, -3.47, 12.6], [-6.05, -3.49, 12.6], [-10.06, -1.16, 14.91], [-12.07, -4.64, 14.91], [-12.07, -2.32, 17.25], [-8.04, -2.32, 17.25], [-8.04, 0.0, 18.71], [-10.06, -3.48, 18.71], [-10.06, -1.16, 20.18], [-12.07, -4.64, 20.18], [-8.04, -2.32, 22.51], [-12.07, -2.32, 22.51], [-10.06, -3.49, 24.82], [-6.02, -3.47, 24.82], [-12.09, -4.66, 26.3], [-8.02, -4.63, 26.27], [-8.04, -2.32, 27.74], [-10.06, -5.8, 27.73], [-10.05, -3.48, 29.73], [-16.11, -6.98, 7.56], [-18.1, -8.13, 9.64], [-14.09, -8.13, 9.61], [-14.07, -5.8, 11.08], [-16.11, -9.3, 11.12], [-16.08, -6.96, 12.6], [-12.08, -6.97, 12.6], [-16.09, -4.64, 14.91], [-18.1, -8.13, 14.91], [-18.1, -5.81, 17.25], [-14.08, -5.81, 17.25], [-14.08, -3.48, 18.71], [-16.09, -6.97, 18.71], [-16.09, -4.64, 20.18], [-18.1, -8.13, 20.18], [-14.08, -5.81, 22.51], [-18.1, -5.81, 22.51], [-16.11, -6.98, 24.86], [-12.07, -6.97, 24.83], [-18.12, -8.14, 26.37], [-16.07, -4.63, 26.31], [-14.06, -5.8, 27.76], [-16.08, -9.28, 27.81], [-16.02, -6.92, 29.83], [-15.47, -6.6, 48.37], [-12.65, -7.29, 46.44], [-14.46, -8.34, 45.24], [-13.66, -5.55, 45.21], [-15.46, -6.59, 44.01], [-12.65, -7.29, 42.13], [-15.46, -6.6, 38.94], [-12.65, -7.29, 37.06], [-14.46, -8.33, 35.9], [-13.65, -5.55, 35.86], [-15.46, -6.59, 34.7], [-12.66, -7.3, 32.76], [-11.85, -4.51, 48.37], [-9.03, -5.2, 46.44], [-10.84, -6.25, 45.24], [-10.03, -3.46, 45.21], [-11.84, -4.5, 44.01], [-9.03, -5.2, 42.13], [-11.84, -4.51, 38.94], [-9.03, -5.2, 37.06], [-10.84, -6.25, 35.9], [-10.03, -3.46, 35.85], [-11.85, -4.51, 34.7], [-9.03, -5.2, 32.84], [-8.23, -2.42, 48.37], [-5.41, -3.11, 46.44], [-7.22, -4.16, 45.24], [-6.41, -1.37, 45.21], [-8.22, -2.41, 44.01], [-5.41, -3.11, 42.13], [-8.22, -2.42, 38.94], [-5.41, -3.11, 37.06], [-7.21, -4.15, 35.9], [-6.41, -1.37, 35.86], [-8.21, -2.41, 34.7], [-5.39, -3.1, 32.76], [-4.61, -0.33, 48.37], [-1.79, -1.02, 46.44], [-3.6, -2.07, 45.24], [-2.79, 0.72, 45.21], [-4.6, -0.32, 44.01], [-1.79, -1.02, 42.13], [-4.6, -0.33, 38.94], [-1.78, -1.02, 37.06], [-3.6, -2.06, 35.9], [-2.79, 0.72, 35.85], [-4.61, -0.33, 34.7], [-1.78, -1.02, 32.8], [-19.09, -8.69, 48.37], [-16.27, -9.38, 46.44], [-18.08, -10.43, 45.24], [-17.28, -7.64, 45.21], [-19.08, -8.68, 44.01], [-16.27, -9.38, 42.13], [-19.08, -8.69, 38.94], [-16.27, -9.38, 37.06], [-18.08, -10.43, 35.9], [-17.27, -7.64, 35.85], [-19.08, -8.68, 34.7], [-16.27, -9.39, 32.79]], "largest_force_eV_per_A": 0.024}, "notes_on_the_results": {"warnings": ["Alone, the slab of RbHoS₂ has states deep in its gap, as a face that isn't fully reconstructed does. Its bare levels, the dipole and the work may therefore be far from a real surface's, and so may the line-up where the crystals hardly bond.", "In r²SCAN's narrower gaps the two crystals' bands overlap, so charge that passes between them may make the offsets too small."]}, "run_times": ["structure search with the learned potential PET-MAD and D3 (132 atoms): 137 s on 16 vCPUs (AMD EPYC).", "r²SCAN+rVV10 potentials and edges of a bulk crystal in our DFT code, 2 runs (4 to 6 atoms): 5 to 8 s each on 16 vCPUs (AMD EPYC, Intel Xeon).", "HSE06 band edges of a bulk crystal in our DFT code, 2 runs (4 to 6 atoms): 26 to 28 s each on 16 vCPUs (AMD EPYC, Intel Xeon).", "r²SCAN+rVV10 relaxation of a slab in our DFT code, 3 runs (60 to 132 atoms): 80 to 766 s each on 16 vCPUs (AMD EPYC).", "r²SCAN+rVV10 single point of a slab in our DFT code, 3 runs (60 to 132 atoms): 52 to 477 s each on 16 vCPUs (AMD EPYC)."]}